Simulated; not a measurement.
{"material": "P-3m1 SnSe₂(0001) on P-3m1 HfSe₂(0001)", "family": "junctions of semiconductors and insulators", "design": {"substrate": "HfSe2", "film": "SnSe2", "fit": 1}, "method": "One abrupt interface between two stoichiometric slabs in vacuum, at 0 K, with the film strained to the substrate. Indices are on the axes of each space group's standard setting. Each crystal was relaxed beforehand in r²SCAN+rVV10 in VASP. The learned potential PET-MAD ranked its faces and endings, and with D3 chose the arrangement, and but for magnetic metals and some other magnets set the film's thinning and inner displacements and each slab's far face, which DFT holds as they are. r²SCAN+rVV10 in our DFT code (PAW, 480 eV, dipole correction) relaxed up to 6 Å on each side of the interface, and the same atoms of each slab alone, for up to three pairs of endings. The values are those of the pair with the highest work of separation less the cost of its two cuts, which is the potential's less what the bare slabs gain in DFT. Band edges are those of the unstrained bulk crystals in HSE06, plus any spin–orbit shift from r²SCAN in VASP, lined up by the atoms' potentials in each slab's middle, and followed to the interface along any field there.", "check_against_measurements": {"summary": "The valence offsets were compared with published measurements on 103 pairs, whatever face was measured, and the conduction offsets on 40, many of them derived from measured gaps. They were 0.91 and 0.93 eV off (root mean square). Half of the valence offsets were within 0.38 eV, but 19 missed by over 1 eV, and the worst by 3.9 eV. Sorted afterwards, those with a face that is said to be made neutral by a partly filled plane, or with a warning of a field, did no better than predicting no change, and those with a gap of over 6 eV were about 1.2 eV off. The work and the dipole are unchecked. About a fifth of the library was added after this comparison: most of its magnets, ordered alloys and semimetals, every crystal of over 24 atoms, and those with Pr, Nd or a noble gas.", "properties": {"valence offset": {"bar": "missed, with a mean error in a change of 0.92 eV, against a bar of 0.35 and 1.76 for predicting no change", "least_change_taken_as_resolved": "0.95 eV"}, "conduction offset": {"bar": "missed, with a mean error in a change of 0.70 eV, against a bar of 0.35 and 1.42 for predicting no change", "least_change_taken_as_resolved": "0.95 eV"}}}, "warnings": ["Nothing tests how far the two crystals would react in time, or whether this interface could be grown. Other faces, endings or oxygen contents can give very different values."], "caution": "Some of these results are doubtful; see the notes after them.", "substrate": {"formula": "HfSe2", "space_group": "P-3m1", "lattice_lengths_A": [3.755, 3.755, 6.19], "face": "(0001)", "cells_in_the_ending": 1, "outer_planes_before_relaxing": "Se, Hf at 1.6 Å", "on_the_relaxed_bare_face": "each element's outermost atom lies at a depth of 0.0 Å for Se and 1.6 Å for Hf", "hse06_gap_eV": 1.0, "r2scan_rvv10_gap_without_spin_orbit_coupling_eV": 0.78, "spin_orbit_coupling_included": true, "bare_ionisation_energy_eV": 5.87, "bare_electron_affinity_eV": 4.87}, "film": {"formula": "SnSe2", "space_group": "P-3m1", "lattice_lengths_A": [3.835, 3.835, 6.22], "face": "(0001)", "cells_in_the_ending": 1, "outer_planes_before_relaxing": "Se, Sn at 1.6 Å", "on_the_relaxed_bare_face": "each element's outermost atom lies at a depth of 0.0 Å for Se and 1.6 Å for Sn", "note": "The lattice lengths are the unstrained crystal's, and the bare levels the strained film's.", "hse06_gap_eV": 1.27, "r2scan_rvv10_gap_without_spin_orbit_coupling_eV": 0.89, "spin_orbit_coupling_included": true, "bare_ionisation_energy_eV": 6.36, "bare_electron_affinity_eV": 5.1}, "fit": "1 cell of SnSe₂(0001) on 1 of HfSe₂(0001), with [2-1-10] along [11-20], in 12.2 Å² and 24 atoms; the film is strained by −2.1% and −2.1% in the plane and +2.6% along its normal", "values": {"valence_offset_eV": -0.52, "conduction_offset_eV": -0.25, "work_of_separation_J_per_m2": 0.3, "shortest_distance_across_A": 3.79, "interface_dipole_eV": -0.02, "alignment": "staggered (type II), with the lower conduction edge in SnSe₂ and the higher valence edge in HfSe₂"}, "standard_errors": {}, "definitions": {"valence_offset_eV": "The film's valence edge less the substrate's.", "conduction_offset_eV": "The film's conduction edge less the substrate's.", "work_of_separation_J_per_m2": "The energy to part the interface into two relaxed slabs, with the film still strained.", "shortest_distance_across_A": "The shortest distance between an atom of the substrate and one of the film.", "interface_dipole_eV": "How far joining raises the film's levels against the substrate's, from where a common vacuum level puts them."}, "search": ["the learned potential PET-MAD, with D3's dispersion, relaxed 32 placings, and has a work of separation of 0.30 J/m² for this one", "HfSe₂ ends, before relaxing and in one cell of its face, in Se, Hf at 1.6 Å", "SnSe₂ ends, before relaxing and in one cell of its face, in Se, Sn at 1.6 Å"], "other_endings": [], "bonding": "shortest distance across 3.79 Å (Se–Se, the film's atom first); contacts within 1.17 times their covalent radii and 0.7 Å of both atoms' shortest: none", "structure": {"cell_A": [[3.755, 0.0, 0.0], [-1.877, 3.252, 0.0], [0.0, 0.0, 60.48]], "symbols": "Se Hf Se Se Hf Se Se Hf Se Se Hf Se Se Sn Se Se Sn Se Se Sn Se Se Sn Se", "substrate_atoms": 12, "positions_from_the_learned_potential_A": [[1.87, 1.08, 6.69], [1.87, 3.25, 8.24], [-0.0, 2.17, 9.8], [1.88, 1.08, 12.9], [0.0, 0.0, 14.46], [-0.0, 2.17, 16.01], [1.88, 1.08, 19.09], [0.0, 0.0, 20.65], [-0.0, 2.17, 22.2], [1.85, 1.25, 25.35], [-0.03, 0.17, 26.9], [-0.03, 2.34, 28.45], [1.8, 1.47, 53.79], [-0.08, 0.39, 52.2], [-0.09, 2.56, 50.6], [1.79, 1.47, 47.52], [-0.09, 0.39, 45.92], [-0.09, 2.56, 44.32], [1.79, 1.47, 41.14], [-0.09, 0.39, 39.54], [-0.09, 2.56, 37.94], [-0.07, 0.3, 34.81], [-0.07, 2.47, 33.22], [1.81, 1.38, 31.62]], "relaxed_positions_A": [[1.87, 1.08, 6.69], [1.87, 3.25, 8.24], [-0.0, 2.17, 9.8], [1.88, 1.08, 12.9], [0.0, 0.0, 14.46], [0.0, 2.17, 16.01], [1.88, 1.08, 19.09], [0.0, 0.0, 20.65], [0.0, 2.17, 22.2], [1.85, 1.25, 25.35], [-0.03, 0.17, 26.9], [-0.03, 2.34, 28.45], [1.8, 1.47, 53.79], [-0.08, 0.39, 52.2], [-0.09, 2.56, 50.6], [1.79, 1.47, 47.52], [-0.09, 0.39, 45.92], [-0.09, 2.56, 44.32], [1.79, 1.47, 41.14], [-0.09, 0.39, 39.54], [-0.09, 2.56, 37.94], [-0.07, 0.3, 34.81], [-0.07, 2.47, 33.22], [1.81, 1.38, 31.62]], "largest_force_eV_per_A": 0.072}, "notes_on_the_results": {"warnings": ["The joined cell has rearranged, moving an atom of Se in SnSe₂ by 2.1 Å, and another search could end elsewhere.", "Alone, the slab of SnSe₂ has rearranged, moving an atom of Se by 2.2 Å, much as in the joined cell. Its bare levels are that slab's, and the work is measured against it."]}, "run_times": ["structure search with the learned potential PET-MAD and D3 (24 atoms): 83 s on 16 vCPUs (Intel Xeon).", "r²SCAN+rVV10 potentials and edges of a bulk crystal in our DFT code, 2 runs (3 atoms): 3 to 5 s each on 16 vCPUs (AMD EPYC, Intel Xeon).", "HSE06 band edges of a bulk crystal in our DFT code, 2 runs (3 atoms): 6 s each on 16 vCPUs (AMD EPYC).", "r²SCAN+rVV10 relaxation of a slab in our DFT code, 3 runs (12 to 24 atoms): 24 to 61 s each on 16 vCPUs (Intel Xeon).", "r²SCAN+rVV10 single point of a slab in our DFT code, 3 runs (12 to 24 atoms): 21 to 68 s each on 16 vCPUs (Intel Xeon)."]}